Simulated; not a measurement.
{"reaction": "Al(C2H5)F2 + Zn(C2H5)2 → Al(C2H5)2F + Zn(C2H5)F", "what": "Exchange of ligands in the gas: F on Al changes places with C2H5 on the Zn of Zn(C2H5)2.", "about": "One reaction of two uncharged molecules in the gas. The first is a precursor for atomic layer or chemical vapour deposition, a fragment of one or the product of its earlier exchanges, and the other a co-reactant, etchant, by-product or radical that it may meet. Such reactions run where doses overlap, and are only analogues of those on a surface. The reaction was listed by rule, so the same pair may react faster in another way, and its molecules may never have been made. Each is taken as a monomer, though some, such as BH3 and many of Al's, dimerise. Formulas show which atoms are joined, and no multiple bonds.", "method": {"program": "PySCF 2.15.1, in Gaussian basis sets with density fitting. Elements beyond Kr have scalar-relativistic core potentials, and lighter ones no relativity.", "search": "The learned potential OrbMol-v2 searched each molecule's shapes, conformers and spins. It sought the path from random guesses with the bonds half made, and by drawing the free molecules together, and followed each saddle down on both sides. Isomers of one complex are taken to interconvert freely.", "structures": "The lowest few forms of each molecule and the lowest path's saddles were relaxed in ωB97X-D3(BJ), in def2-TZVP with def2-SVP on C and H. So were that path's intermediates, and the reactants' complex and the deepest one where the potential binds them by over 34 kJ/mol, in one whole spin. That functional also gave the harmonic vibrations (by finite differences), the dipoles, the Mayer bond orders and the Hirshfeld charges, whose free atoms are spherical, spin-restricted Hartree–Fock ones.", "energies": "Single points on those structures in def2-TZVPD, with no counterpoise correction. ωB97M-V is the main method, and each molecule has the spin that is lowest in it. Open shells are unrestricted, and so is a singlet saddle, pair's complex or molecule with a partly filled d shell, where ωB97X-D3(BJ) finds that lower. Those states were tested for stability only in that functional, from which the others start. The d⁰ molecules of Cr, Ru and Os were tested too, unless a doubt says otherwise, but are taken as open shells only where all four functionals prefer that by 8 kJ/mol or more, since exact exchange favours it. Other singlet molecules are restricted and untested. r²SCAN has no exact exchange, and usually puts barriers too low. Spin–orbit coupling is left out, but for the levels of free O, OH and halogen atoms, which are from separate first-order PBE0 runs in our DFT code.", "CCSD(T)": "On restricted Hartree–Fock orbitals with a frozen core, in def2-TZVPP, plus MP2's change on going to def2-QZVPP. It isn't extrapolated to a complete basis. Transition metals' outer s and p shells, and the d shells of Ga to Br and In to I, are correlated in these valence bases with no counterpoise correction, which overbinds their saddles and complexes (by up to 26 kJ/mol, or 39%, in a few tests in MP2).", "thermal_terms": "Ideal gases at 1 bar, of rigid rotors with unscaled harmonic vibrations, each in one conformer. The entropy of modes under about 100 cm⁻¹ is damped by Grimme's formula. All the methods share these terms.", "rates": "Transition-state theory from the free reactants over each saddle, with Eckart's tunnelling. That is in series with their meeting, as hard spheres 5 Å across, and with the products' parting, by detailed balance with such a meeting (or for a single product, with its falling apart at kT/h). They're forward rates, in the limit of high pressure, with any complex in a steady state. An error of 10 kJ/mol changes one eightfold at 300 °C. The shared entropies' error can be tenfold too, and isn't in the spread."}, "known_errors": ["Against measurements on small molecules, ωB97M-V missed three of our five marks. Its reaction enthalpies are off by 7 kJ/mol on average (8%) in 27 cases with no transition metal, which passed, and by 20 (24%) in 14 with one, which missed. Its 16 rates of abstraction are off threefold on average, which passed. Its 12 other rates are off twentyfold, and their changes between like cases by 106%, which missed. The worst are its only two of transition metals: Ti(NMe2)4 with NH3 is ten million times too slow, for no known reason, and Fe(CO)4 with H2, which changes spin, 20,000 times too fast. Its 20 activation energies are off by 7 kJ/mol (42%), which missed. In that order CCSD(T), which lacks that Ti case, is off by 6%, 16%, elevenfold, eightfold and 21%. Four more cases have no calculated rate. Nearly all the rates are of silanes and germanes, and none is of Mo, W, Ru, Rh or Ir, nor of an exchange between centres, a silylation, an addition to an oxo or a transfer of O.", "In 47 random cases with a rate, most of them small, a separate search from other random starts gave one over ten times higher in 1 (2%), by 300,000 times, and over ten times lower in 2.", "DFT refines only the potential's lowest saddle for a stage, unless that fails. "], "molecules": {"Al(C2H5)F2": {"spin": "singlet", "reacting_bonds": ["Al–F 1.65 Å, order 1.10"], "charges_e": ["Al +0.72"], "dipole_D": 2.34, "symmetry_number": 1}, "Zn(C2H5)2": {"spin": "singlet", "reacting_bonds": ["Zn–C 1.96 Å, order 0.97"], "charges_e": ["Zn +0.48"], "dipole_D": 0.13, "symmetry_number": 2}, "Al(C2H5)2F": {"spin": "singlet", "reacting_bonds": ["Al–C 1.95 Å, order 1.05"], "charges_e": ["Al +0.63"], "dipole_D": 1.93, "symmetry_number": 1}, "Zn(C2H5)F": {"spin": "singlet", "reacting_bonds": ["Zn–F 1.76 Å, order 0.79"], "charges_e": ["Zn +0.56"], "dipole_D": 2.9, "symmetry_number": 1}}, "reaction_enthalpy_at_298_K_kJ_mol": {"ωB97M-V": 74.9, "PW6B95-D3(BJ)": 74.3, "PBE0-D3(BJ)": 72.8, "r²SCAN-D4": 74.9, "CCSD(T)": 88.3, "range": "15.5 kJ/mol, 20% of their mean size", "signs": "agree"}, "of_which_zero_point_kJ_mol": -0.8, "reaction_entropy_at_298_K_J_mol_K": -1.5, "ωB97M-V_reaction_free_energy_at_1_bar_kJ_mol": {"100 °C": 75.5, "200 °C": 75.6, "300 °C": 75.7, "400 °C": 75.8}, "paths": [{"whole_spin": "singlet", "tries": 116, "path": "The lowest found. A lower one may exist.", "stages": [{"no_saddle_in_DFT": "The potential has one between the reactants' complex and an intermediate with both the old and the new bonds. DFT converged one from it, but its descents didn't reach those minima.", "electronic_energy_of_the_potentials_saddle_over_the_free_reactants_kJ_mol": {"ωB97M-V": -14.5, "PW6B95-D3(BJ)": -19.4, "PBE0-D3(BJ)": -14.6, "r²SCAN-D4": -20.1, "range": "5.6 kJ/mol, 33% of their mean size", "signs": "agree"}}, {"no_barrier": "On the potential the free products can fall together into an intermediate with both the old and the new bonds with no barrier. ωB97X-D3(BJ) single points at 24 places on that approach, from +4 to -170 kJ/mol over those molecules in their lowest spins, show none over 4 kJ/mol, though one between two of them wouldn't show, and that functional and basis tend to bind more than ωB97M-V does."}], "lowest_complexes_found": [{"what": "the products' complex", "enthalpy_over_the_free_reactants_at_298_K_kJ_mol": {"ωB97M-V": -96.8, "PW6B95-D3(BJ)": -97.5, "PBE0-D3(BJ)": -93.6, "r²SCAN-D4": -100.4, "range": "6.8 kJ/mol, 7% of their mean size", "signs": "agree"}, "entropy_at_298_K_J_mol_K": -177.4, "parting": ["Al–F 1.81 Å, order 0.57", "Zn–C 4.17 Å, order 0.00"], "forming": ["Al–C 1.95 Å, order 1.04", "Zn–F 1.98 Å, order 0.37"], "other_bonds_between_the_two": ["F–Zn 1.99 Å, order 0.36"], "charge_on_the_first_reactants_atoms_e": -0.2}, {"what": "an intermediate with both the old and the new bonds", "enthalpy_over_the_free_reactants_at_298_K_kJ_mol": {"ωB97M-V": -75.0, "PW6B95-D3(BJ)": -79.1, "PBE0-D3(BJ)": -75.6, "r²SCAN-D4": -81.9, "range": "6.9 kJ/mol, 9% of their mean size", "signs": "agree"}, "entropy_at_298_K_J_mol_K": -193.1, "parting": ["Al–F 1.74 Å, order 0.76", "Zn–C 2.09 Å, order 0.62"], "forming": ["Al–C 2.18 Å, order 0.47", "Zn–F 2.13 Å, order 0.23"], "charge_on_the_first_reactants_atoms_e": -0.24}, {"what": "the reactants' complex", "enthalpy_over_the_free_reactants_at_298_K_kJ_mol": {"ωB97M-V": -70.6, "PW6B95-D3(BJ)": -75.2, "PBE0-D3(BJ)": -70.4, "r²SCAN-D4": -77.4, "range": "7.0 kJ/mol, 10% of their mean size", "signs": "agree"}, "entropy_at_298_K_J_mol_K": -175.8, "parting": ["Al–F 1.72 Å, order 0.83", "Zn–C 2.12 Å, order 0.61"], "forming": ["Al–C 2.13 Å, order 0.50", "Zn–F 2.30 Å, order 0.17"], "charge_on_the_first_reactants_atoms_e": -0.25}]}], "rates": {"no_saddle": "The methods enter only by the reaction's free energy, so their agreement says nothing of the rate's error.", "°C": [100, 200, 300, 400], "log10_rate_constant_cm3_per_molecule_and_s": {"ωB97M-V": [-20.1, -17.8, -16.3, -15.3], "PW6B95-D3(BJ)": [-20.0, -17.8, -16.3, -15.2], "PBE0-D3(BJ)": [-19.8, -17.6, -16.1, -15.1], "r²SCAN-D4": [-20.1, -17.8, -16.3, -15.3], "CCSD(T)": [-22.0, -19.3, -17.5, -16.3], "range": [2.2, 1.7, 1.4, 1.2]}, "ωB97M-V_log10_chance_per_collision": [-10.6, -8.4, -6.9, -5.9], "ωB97M-V_limited_at_300_°C_by": "the products' parting, so this is only a ceiling, and the need to line up can make the real rate far lower"}, "doubts": ["Some of these results are doubtful; see the notes after them."], "notes_on_the_results": {"doubts": ["A stage of the singlet path has no saddle in DFT, and its rate takes that stage to be no bottleneck."]}, "run_times": ["search over shapes, conformers and spins, with the learned potential OrbMol-v2, 4 runs (9 to 16 atoms): 17 to 38 s each on 4 vCPUs (AMD EPYC, Intel Xeon).", "ωB97X-D3(BJ) relaxations and vibrations, and single points in four functionals, in PySCF, 3 runs (10 to 16 atoms): 126 to 487 s each on 8 vCPUs (AMD EPYC, Intel Xeon).", "ωB97X-D3(BJ) relaxations and vibrations, and single points in four functionals, in PySCF (9 atoms): 162 s on 4 vCPUs (AMD EPYC).", "search for a reaction's path, with the learned potential OrbMol-v2 (25 atoms): 1,684 s on 16 vCPUs (AMD EPYC).", "ωB97X-D3(BJ) saddle search and vibrations, and single points in four functionals, in PySCF (25 atoms): 8,497 s on 16 vCPUs (AMD EPYC).", "ωB97X-D3(BJ) single points along a path, in PySCF (25 atoms): 531 s on 16 vCPUs (AMD EPYC).", "ωB97X-D3(BJ) relaxation of a complex, its vibrations, and single points in four functionals, in PySCF, 3 runs (25 atoms): 1,502 to 2,832 s each on 16 vCPUs (AMD EPYC).", "CCSD(T) in a triple-zeta basis, and MP2 in that and a quadruple-zeta one, in PySCF, 2 runs (9 to 10 atoms): 226 to 430 s each on 8 vCPUs (AMD EPYC).", "CCSD(T) in a triple-zeta basis, and MP2 in that and a quadruple-zeta one, in PySCF, 2 runs (15 to 16 atoms): 998 to 1,568 s each on 16 vCPUs (AMD EPYC)."]}